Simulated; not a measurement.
{"film": "amorphous InGaZnO₄", "defect": "one added F", "series": "Added F atoms in amorphous InGaZnO₄, from site to site", "method": "Plane-wave PAW DFT in our DFT code, at the one k-point (¼, ¼, ¼) and at the film's own fixed lattice. r²SCAN found the structures, with the middle of a smooth cutoff at 330 eV in the searches and then at 540 eV. HSE06, DD-PBE0 and HISS are single points at those structures, at 510 eV. DD-PBE0 has 1/ε∞ = 0.276 of exact exchange, by the film's calculated ε∞, and HISS is a double range-separated hybrid. An even number of electrons was relaxed without spin, and then tested for a lower magnetic state in r²SCAN, but not in the hybrids. \"HSE06, relaxed\" is no single point, but has each structure converged again in HSE06. At each charge DFT relaxed starting structures about the site. Where a first round of those gave a form of the wanted sort, with an even number of electrons, a learned potential proposed more. The lowest form of that sort was taken, which needn't be the lowest in the cell. Where hops were searched, it then settled, step by step, into any lower minimum that it reaches with its charge kept, either over less than 0.2 eV or, if that minimum is no hop away, by a way no higher than its lowest hop. The film wasn't annealed about it. Only the ion F⁻ was searched, between the film's atoms or in the place of an O that it pushes out. The first starts lay within about 3.5 Å of the chosen O, and were followed wherever they relaxed to. A hop moves the defect by over 1.5 Å, or changes which anions are bonded to each other. It keeps its charge all the way, and in r²SCAN has a barrier back of at least 0.15 eV. Ways on which the charge leaves for a band weren't aimed at, and don't count. A move of under 2.5 Å counts only if the ion both loses a metal and gains one. Changing places with an O was hardly searched. A hop may only cross the void that it's in, and leaving that can take several times as much, so the lowest doesn't show how mobile it is. A hop's barrier is r²SCAN's highest saddle over the start, with no zero-point energy or correction for images. Where it has several, those within 0.1 eV of that one were tested too, and some lower ones, as where its prefactor is large. Its rate adds the waiting time over any of them that lengthens the wait by a quarter or more in some method. An untested one may still be the slowest. A rate is along that one way, and counts no time in any minimum but the start. A hop's end may fall further. A single hop may be undone, so these aren't the activation energies of diffusion. Climbing-image nudged elastic bands (NEBs) ran towards the likeliest neighbouring minima. A saddle was sought at each hump, and any that converged was relaxed down both sides, until saddles, or NEBs with no hump, joined the two ends, or a few rounds had run. The lowest hops found are given, with each sort of end in turn. Rates are from harmonic transition-state theory with quantum modes and no thermal expansion, times Skodje and Truhlar's tunnelling factor for a parabolic barrier. A prefactor is one saddle's rate divided by exp(−barrier/kT), so it includes the zero-point energy, which the barrier leaves out. Every method's rate has r²SCAN's prefactor, in which any other mode within 15 cm⁻¹ of zero counts as 15. The modes are the whole cell's, at the lower cutoff. Structures and charges are r²SCAN's. A way that was still unjoined after a few rounds of NEBs was dropped, unless those put it under every joined hop, in which case more were run. In, Ga and Zn count as bonded to O, F or N within 2.65, 2.35 and 2.5 Å, and to Cl within 0.35 more. Two anions are bonded within 2.1 Å, or 2.3 with Cl. A metal's count of O leaves out an added O₂. Its bond to O is broken or made if it passes that length by 0.15 Å on both sides.", "film's_making": "The film is modelled by 8 cubic, periodic and stoichiometric cells of 168 atoms, with no surface and no hydrogen of their own. A learned potential cooled each from a melt, at 10 K/ps from 1,900 to 700 K, at no pressure. r²SCAN relaxed the cells to zero pressure, though a cube keeps a shear stress of about 1 GPa, and aged them: it put a vacancy (neutral, and +2) or a proton at each O, or a hydride beside each metal atom, relaxed, undid that and relaxed again, and kept any form that was over 0.04 eV lower with no O–O or metal–metal bond. A wider search can still find lower ones. A sputtered or ALD film isn't made so, and its structure may differ.", "known_errors": "At 14 sites of seven such defects in two compositions, r²SCAN's search was repeated with about twice the starts and paths. Two, of F and Cl in an O's place, found lower starts and hadn't ended. Of the others' 14 lowest barriers, eight stayed within 0.05 eV, and six fell, by 3 to 23%, so a lower hop is often missed. Converged again in cells four times as large, in r²SCAN at the lower cutoff, 13 barriers moved by 0.06 eV (root mean square; 4% of their mean), and one of them by about 20%. Another, which moves 26 atoms, didn't converge there. At the same structures, 94 r²SCAN barriers, none of them O₂'s, differed in VASP by 0.05 eV (root mean square; 4% of their mean), and the oxide ion's by 9%. Against the RPA at the same structures, 131 barriers of F, Cl, N₂ and the oxide ion differed by 8% in r²SCAN, 4% in HSE06, 5% in DD-PBE0 and 14% in HISS (root mean squares, over their mean of 1.3 eV). These defects' prefactors weren't tested, and nor was the harmonic approximation.", "lab_check": "We know of no measured barrier or rate that is surely this defect's, so these values are unchecked.", "cell": {"atoms": "In24 Ga24 Zn24 O96", "side_Å": 12.84, "film's_density_g/cm³": 5.84}, "site": "cell 5, site 92, an O that was chosen at random, apart from its cell's others", "charges": [{"charge": "−1", "start": {"it_is": "a fluoride ion", "its_anions": [{"atom": "F", "its_metals_(and_how_many_O_each_has)": "In at 2.10 Å (5 O), In at 2.23 Å (4 O)", "Bader_charge_e": -0.8}]}, "search": "21 relaxations at neighbouring places, 19 NEBs and 26 saddles, some of which may be the same", "hops": [{"hop": "F moves to another place", "its_move_Å": 4.48, "its_metals": {"kept": "none", "lost": "In2", "gained": "GaZn"}, "saddles_on_the_way": 2, "at_the_highest": "a rearrangement on the way", "film's_change": {"furthest_move": "F by 4.48 Å", "move_over_0.5_Å": "1 F and 1 O"}, "saddle": {"its_unstable_mode_moves_most": "Zn", "its_anions": [{"atom": "F", "its_metals_(and_how_many_O_each_has)": "Zn at 2.07 Å (2 O), Ga at 2.13 Å (4 O), In at 2.24 Å (5 O)", "Bader_charge_e": -0.81}], "atoms_within_3.5_Å_of_the_moving_F_xyz": "F 0.00 0.00 0.00; Zn 0.63 -1.27 -1.50; Ga -1.85 0.30 1.02; In 0.68 2.13 -0.09; O -1.89 -1.45 0.41; O -0.96 1.89 1.23; O 2.20 -1.18 -0.49; O 0.72 1.47 -2.09; O 2.03 1.49 1.35; Ga 2.84 -0.08 0.81; Ga -0.83 -2.76 0.92; O -3.16 0.60 -0.25; O -0.50 -1.66 -2.94; O 0.52 -2.64 2.14", "imaginary_wavenumber_cm⁻¹": 46}, "end": {"it_is": "a fluoride ion", "its_anions": [{"atom": "F", "its_metals_(and_how_many_O_each_has)": "Ga at 1.96 Å (4 O), Zn at 2.14 Å (4 O)", "Bader_charge_e": -0.82}]}, "end_over_the_start_eV": {"r²SCAN": 0.7, "HSE06": 0.68, "DD-PBE0": 0.69, "HISS": 0.74, "HSE06, relaxed": 0.68}, "barrier_eV": {"r²SCAN": 1.17, "HSE06": 1.16, "DD-PBE0": 1.16, "HISS": 1.19, "HSE06, relaxed": 1.17}, "barrier's_range_across_methods": {"eV": 0.03, "percent_of_their_mean": 3}, "repeats": [{"method": "Exact exchange with RPA correlation in our DFT code, on r²SCAN's orbitals, with a screening cutoff of 200 eV and at the same k-point and structures. The program warns of so coarse a mesh, but in one InGaZnO₄ cell a 2×2×2 one moved a level and two barriers of vacancies or H by under 0.01 eV (about 1% of a barrier).", "barrier_eV": 1.15}], "zero-point_change_eV": 0.01, "rates": {"100 °C": {"prefactor_THz": 5.4, "log10_of_the_rate_per_second": {"r²SCAN": -3.1, "HSE06": -3.0, "DD-PBE0": -2.9, "HISS": -3.4, "HSE06, relaxed": -3.0}, "range_in_decades": 0.4}, "250 °C": {"prefactor_THz": 6.1, "log10_of_the_rate_per_second": {"r²SCAN": 1.5, "HSE06": 1.6, "DD-PBE0": 1.6, "HISS": 1.3, "HSE06, relaxed": 1.5}, "range_in_decades": 0.3}, "400 °C": {"prefactor_THz": 6.4, "log10_of_the_rate_per_second": {"r²SCAN": 4.0, "HSE06": 4.1, "DD-PBE0": 4.1, "HISS": 3.9, "HSE06, relaxed": 4.1}, "range_in_decades": 0.2}}}, {"hop": "F moves to another place", "its_move_Å": 3.32, "its_metals": {"kept": "In", "lost": "In", "gained": "GaZn"}, "saddles_on_the_way": 1, "film's_change": {"furthest_move": "F by 3.32 Å", "move_over_0.5_Å": "1 F, 2 O, 1 In and 1 Ga", "bonds_broken": "3 In–O and 2 Zn–O", "bonds_made": "1 In–O and 2 Ga–O"}, "saddle": {"its_unstable_mode_moves_most": "F", "its_anions": [{"atom": "F", "its_metals_(and_how_many_O_each_has)": "Ga at 2.11 Å (4 O), Zn at 2.21 Å (4 O), In at 2.21 Å (4 O)", "Bader_charge_e": -0.81}], "atoms_within_3.5_Å_of_the_moving_F_xyz": "F 0.00 0.00 0.00; Ga -1.15 1.40 -1.08; Zn -0.23 -1.35 -1.73; In 0.66 1.56 1.43; O -1.93 -0.37 -1.36; O 0.34 2.39 -0.46; O 1.27 -2.14 -0.75; O 1.54 -0.18 2.09; Zn -2.23 -1.12 0.82; O -1.30 1.27 1.96; In 1.05 -2.07 1.40; O -0.95 -2.43 1.08; O 0.76 -0.19 -3.12; O -2.61 2.14 -0.14", "imaginary_wavenumber_cm⁻¹": 87}, "end": {"it_is": "a fluoride ion", "its_anions": [{"atom": "F", "its_metals_(and_how_many_O_each_has)": "Zn at 2.02 Å (3 O), In at 2.20 Å (4 O), Ga at 2.26 Å (4 O)", "Bader_charge_e": -0.81}]}, "end_over_the_start_eV": {"r²SCAN": 0.69, "HSE06": 0.71, "DD-PBE0": 0.72, "HISS": 0.8, "HSE06, relaxed": 0.72}, "barrier_eV": {"r²SCAN": 1.21, "HSE06": 1.18, "DD-PBE0": 1.18, "HISS": 1.2, "HSE06, relaxed": 1.19}, "barrier's_range_across_methods": {"eV": 0.03, "percent_of_their_mean": 2}, "zero-point_change_eV": 0.0, "rates": {"100 °C": {"prefactor_THz": 8.6, "log10_of_the_rate_per_second": {"r²SCAN": -3.4, "HSE06": -3.1, "DD-PBE0": -3.0, "HISS": -3.3, "HSE06, relaxed": -3.1}, "range_in_decades": 0.4}, "250 °C": {"prefactor_THz": 9.2, "log10_of_the_rate_per_second": {"r²SCAN": 1.3, "HSE06": 1.6, "DD-PBE0": 1.6, "HISS": 1.4, "HSE06, relaxed": 1.5}, "range_in_decades": 0.3}, "400 °C": {"prefactor_THz": 9.4, "log10_of_the_rate_per_second": {"r²SCAN": 3.9, "HSE06": 4.1, "DD-PBE0": 4.1, "HISS": 4.0, "HSE06, relaxed": 4.1}, "range_in_decades": 0.2}}}], "barriers_of_the_other_hops_that_were_found,_in_r²SCAN_at_the_lower_cutoff_eV": [1.26, 1.68, 1.77, 2.23, 2.46], "notes": ["r²SCAN's search also met a minimum 0.25 eV under the start, with the defect 4.8 Å away and 3 of the atoms moved by over 0.5 Å."]}], "note_on_the_runs": "A run of rough relaxations has up to four, with the time of all and the steps of the longest.", "run_times": ["rough r²SCAN relaxations of a search, in our DFT code, 6 runs (169 atoms): 116 to 990 s each on 4 vCPUs (AMD EPYC, Intel Xeon).", "rough r²SCAN bands, with their saddles and descents, in our DFT code, 19 runs (169 atoms): 580 to 10,315 s each on 4 vCPUs (AMD EPYC, Intel Xeon).", "r²SCAN saddle search and single point, in our DFT code, 2 runs (169 atoms): 232 to 366 s each on 8 vCPUs (AMD EPYC, AMD EPYC 9755).", "single points in HSE06, DD-PBE0, HISS, with the search for lower states, in our DFT code, 4 runs (169 atoms): 41 to 75 s each on one H100.", "HSE06 saddle search and single point, in our DFT code, 2 runs (169 atoms): 30 to 33 s each on one H100.", "r²SCAN relaxation and single point, in our DFT code, 2 runs (169 atoms): 239 to 336 s each on 8 vCPUs (AMD EPYC 9755, Intel Xeon).", "HSE06 relaxation and single point, in our DFT code, 2 runs (169 atoms): 22 to 30 s each on one H100.", "the whole cell's rough r²SCAN force constants, by finite differences, in our DFT code, 4 runs (169 atoms): 207 to 243 s each on one H100.", "single point with r²SCAN, then the RPA, in our DFT code, 2 runs (169 atoms): 105 to 106 s each on one H100.", "single points in r²SCAN, HSE06, DD-PBE0, HISS, with the search for lower states, in our DFT code, 2 runs (169 atoms): 49 to 56 s each on one H100."]}